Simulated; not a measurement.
{"material": "Fm-3m SrSe(100) on F-43m AlSb(100)", "family": "junctions of semiconductors and insulators", "design": {"substrate": "AlSb", "film": "SrSe", "fit": 1}, "method": "One abrupt interface between two stoichiometric slabs in vacuum, at 0 K, with the film strained to the substrate. Indices are on the axes of each space group's standard setting. Each crystal was relaxed beforehand in r²SCAN+rVV10 in VASP. The learned potential PET-MAD ranked its faces and endings, and with D3 chose the arrangement, and but for magnetic metals and some other magnets set the film's thinning and inner displacements and each slab's far face, which DFT holds as they are. r²SCAN+rVV10 in our DFT code (PAW, 480 eV, dipole correction) relaxed up to 6 Å on each side of the interface, and the same atoms of each slab alone, for up to three pairs of endings. The values are those of the pair with the highest work of separation less the cost of its two cuts, which is the potential's less what the bare slabs gain in DFT. Band edges are those of the unstrained bulk crystals in HSE06, plus any spin–orbit shift from r²SCAN in VASP, lined up by the atoms' potentials in each slab's middle, and followed to the interface along any field there.", "check_against_measurements": {"summary": "The valence offsets were compared with published measurements on 103 pairs, whatever face was measured, and the conduction offsets on 40, many of them derived from measured gaps. They were 0.91 and 0.93 eV off (root mean square). Half of the valence offsets were within 0.38 eV, but 19 missed by over 1 eV, and the worst by 3.9 eV. Sorted afterwards, those with a face that is said to be made neutral by a partly filled plane, or with a warning of a field, did no better than predicting no change, and those with a gap of over 6 eV were about 1.2 eV off. The work and the dipole are unchecked. About a fifth of the library was added after this comparison: most of its magnets, ordered alloys and semimetals, every crystal of over 24 atoms, and those with Pr, Nd or a noble gas.", "properties": {"valence offset": {"bar": "missed, with a mean error in a change of 0.92 eV, against a bar of 0.35 and 1.76 for predicting no change", "least_change_taken_as_resolved": "0.95 eV"}, "conduction offset": {"bar": "missed, with a mean error in a change of 0.70 eV, against a bar of 0.35 and 1.42 for predicting no change", "least_change_taken_as_resolved": "0.95 eV"}}}, "known_limit": "Our DFT code often warns that a k-mesh, which is shifted off Γ, lacks the crystal's symmetry. For 107 bulk crystals with that warning, the HSE06 gaps were within 0.1 eV of VASP's. Its effect on the slabs is untested.", "warnings": ["Nothing tests how far the two crystals would react in time, or whether this interface could be grown. Other faces, endings or oxygen contents can give very different values."], "caution": "Some of these results are doubtful; see the notes after them.", "substrate": {"formula": "AlSb", "space_group": "F-43m", "lattice_lengths_A": [6.165, 6.165, 6.165], "face": "(100)", "cells_in_the_ending": 2, "outer_planes_before_relaxing": "Al, Sb₂ at 1.5 Å", "on_the_relaxed_bare_face": "each element's outermost atom lies at a depth of 0.0 Å for Sb and 0.4 Å for Al", "hse06_gap_eV": 1.55, "r2scan_rvv10_gap_without_spin_orbit_coupling_eV": 1.45, "spin_orbit_coupling_included": true, "bare_ionisation_energy_eV": 5.19, "bare_electron_affinity_eV": 3.64}, "film": {"formula": "SrSe", "space_group": "Fm-3m", "lattice_lengths_A": [6.251, 6.251, 6.251], "face": "(100)", "cells_in_the_ending": 1, "outer_planes_before_relaxing": "SrSe, SrSe at 3.1 Å", "on_the_relaxed_bare_face": "each element's outermost atom lies at a depth of 0.0 Å for Se and 0.1 Å for Sr", "note": "The lattice lengths are the unstrained crystal's, and the bare levels the strained film's.", "hse06_gap_eV": 2.94, "r2scan_rvv10_gap_without_spin_orbit_coupling_eV": 2.6, "spin_orbit_coupling_included": true, "bare_ionisation_energy_eV": 4.87, "bare_electron_affinity_eV": 1.93}, "fit": "2 cells of SrSe(100) on 2 of AlSb(100), with [010] along [001], in 38.0 Å² and 56 atoms; the film is strained by −1.4% and −1.4% in the plane and +0.6% along its normal", "values": {"valence_offset_eV": -1.79, "conduction_offset_eV": -0.4, "work_of_separation_J_per_m2": 0.72, "shortest_distance_across_A": 2.53, "interface_dipole_eV": -2.11, "alignment": "staggered (type II), with the lower conduction edge in SrSe and the higher valence edge in AlSb"}, "standard_errors": {}, "definitions": {"valence_offset_eV": "The film's valence edge less the substrate's.", "conduction_offset_eV": "The film's conduction edge less the substrate's.", "work_of_separation_J_per_m2": "The energy to part the interface into two relaxed slabs, with the film still strained.", "shortest_distance_across_A": "The shortest distance between an atom of the substrate and one of the film.", "interface_dipole_eV": "How far joining raises the film's levels against the substrate's, from where a common vacuum level puts them."}, "search": ["the learned potential PET-MAD, with D3's dispersion, relaxed 32 placings of 2 pairs of endings, and has a work of separation of 0.69 J/m² for this one", "AlSb(100) is made neutral by a partly filled outer plane, and ends, before relaxing and in 2 cells of its face, in Al, Sb₂ at 1.5 Å", "SrSe ends, before relaxing and in one cell of its face, in SrSe, SrSe at 3.1 Å"], "other_endings": ["in the same DFT with AlSb ending in Sb, Al₂ at 1.5 Å, which ranks 0.71 J/m² behind: valence offset +0.13 eV, conduction offset +1.51 eV, dipole −0.66 eV and work of separation 0.32 J/m², with a bare ionisation energy of 5.65 eV for AlSb and Se–Sb nearest across (its joined cell's furthest atom, of Al, moved 0.68 Å; less sure, for states deep in a bare slab's gap)"], "bonding": "shortest distance across 2.53 Å (Se–Al, the film's atom first); contacts within 1.17 times their covalent radii and 0.7 Å of both atoms' shortest: Se–Al 2.6 per nm² at 2.53 Å, Sr–Sb 5.3 per nm² at 3.36 Å", "structure": {"cell_A": [[4.359, 4.359, 0.0], [-4.359, 4.359, 0.0], [0.0, 0.0, 53.76]], "symbols": "Al Sb Sb Al Al Sb Sb Al Al Sb Sb Al Al Sb Sb Al Al Sb Sb Al Al Sb Sb Al Al Sb Sb Al Al Sb Sb Al Sr Se Sr Se Sr Se Sr Se Sr Se Sr Se Sr Se Sr Se Sr Se Sr Se Sr Se Sr Se", "substrate_atoms": 32, "positions_from_the_learned_potential_A": [[0.01, 0.04, 7.3], [1.92, 4.37, 6.56], [-1.9, 4.37, 6.56], [-2.16, 6.55, 8.14], [-2.18, 2.19, 8.14], [0.01, 2.14, 9.74], [0.01, 6.58, 9.74], [-0.0, 0.0, 11.27], [-0.0, 4.36, 11.27], [2.18, 4.36, 12.82], [-2.18, 4.36, 12.82], [-2.18, 6.54, 14.36], [-2.18, 2.18, 14.36], [0.0, 2.18, 15.9], [0.0, 6.54, 15.9], [0.0, 0.0, 17.44], [-0.0, 4.36, 17.44], [2.18, 4.36, 18.98], [-2.18, 4.36, 18.98], [-2.18, 6.54, 20.52], [-2.18, 2.18, 20.52], [0.0, 2.18, 22.06], [0.0, 6.54, 22.06], [0.0, 0.0, 23.6], [-0.0, 4.36, 23.6], [2.17, 4.36, 25.15], [-2.17, 4.36, 25.12], [-2.15, 6.5, 26.68], [-2.15, 2.21, 26.69], [0.02, 1.88, 28.24], [0.01, 6.81, 28.24], [0.45, 4.34, 28.96], [-2.92, 4.34, 47.12], [-0.74, 2.16, 47.2], [-0.73, 2.16, 44.07], [-2.92, 4.34, 44.04], [-2.92, 4.34, 40.92], [-0.74, 2.16, 40.92], [-0.74, 2.16, 37.78], [-2.92, 4.34, 37.78], [-2.89, 4.34, 34.65], [-0.73, 2.14, 34.64], [-0.73, 2.09, 31.5], [-2.83, 4.34, 31.63], [1.44, 4.34, 47.12], [-0.74, 6.52, 47.2], [-0.73, 6.52, 44.07], [1.44, 4.34, 44.04], [1.44, 4.34, 40.92], [-0.74, 6.52, 40.92], [-0.74, 6.52, 37.78], [1.44, 4.34, 37.78], [1.42, 4.34, 34.66], [-0.73, 6.55, 34.64], [-0.74, 6.6, 31.5], [1.37, 4.34, 31.3]], "relaxed_positions_A": [[0.01, 0.04, 7.3], [1.92, 4.37, 6.56], [-1.9, 4.37, 6.56], [-2.16, 6.55, 8.14], [-2.18, 2.19, 8.14], [0.01, 2.14, 9.74], [0.01, 6.58, 9.74], [0.0, 0.0, 11.27], [0.0, 4.36, 11.27], [2.18, 4.36, 12.82], [-2.18, 4.36, 12.82], [-2.18, 6.54, 14.36], [-2.18, 2.18, 14.36], [0.0, 2.18, 15.9], [0.0, 6.54, 15.9], [0.0, 0.0, 17.44], [0.0, 4.36, 17.44], [2.18, 4.36, 18.98], [-2.18, 4.36, 18.98], [-2.18, 6.54, 20.52], [-2.18, 2.18, 20.52], [0.0, 2.18, 22.06], [0.0, 6.54, 22.06], [0.0, 0.0, 23.6], [0.0, 4.36, 23.6], [2.17, 4.36, 25.16], [-2.18, 4.36, 25.12], [-2.14, 6.5, 26.68], [-2.15, 2.21, 26.68], [0.02, 1.9, 28.25], [0.02, 6.8, 28.25], [0.45, 4.35, 28.98], [-2.91, 4.35, 47.14], [-0.73, 2.17, 47.22], [-0.73, 2.17, 44.08], [-2.91, 4.35, 44.06], [-2.92, 4.34, 40.94], [-0.74, 2.16, 40.94], [-0.74, 2.16, 37.79], [-2.92, 4.34, 37.79], [-2.89, 4.34, 34.66], [-0.74, 2.14, 34.66], [-0.73, 2.09, 31.51], [-2.82, 4.35, 31.65], [1.45, 4.35, 47.14], [-0.73, 6.53, 47.22], [-0.73, 6.53, 44.08], [1.45, 4.35, 44.06], [1.44, 4.34, 40.94], [-0.74, 6.52, 40.94], [-0.74, 6.52, 37.79], [1.44, 4.34, 37.79], [1.42, 4.34, 34.67], [-0.74, 6.55, 34.66], [-0.73, 6.6, 31.52], [1.38, 4.35, 31.33]], "largest_force_eV_per_A": 0.014}, "notes_on_the_results": {"warnings": ["Alone, the slab of AlSb has states deep in its gap, as a face that isn't fully reconstructed does. Its bare levels, the dipole and the work may therefore be far from a real surface's, and so may the line-up where the crystals hardly bond.", "Alone, the slab of AlSb has rearranged, moving an atom of Al by 1.8 Å. Its bare levels are that slab's, and the work is measured against it."]}, "run_times": ["structure search with the learned potential PET-MAD and D3 (56 atoms): 134 s on 16 vCPUs (AMD EPYC).", "r²SCAN+rVV10 potentials and edges of a bulk crystal in our DFT code, 2 runs (2 atoms): 7 to 8 s each on 16 vCPUs (AMD EPYC, Intel Xeon).", "HSE06 band edges of a bulk crystal in our DFT code, 2 runs (2 atoms): 6 to 15 s each on 16 vCPUs (AMD EPYC).", "r²SCAN+rVV10 relaxation of a slab in our DFT code, 5 runs (24 to 56 atoms): 24 to 241 s each on 16 vCPUs (AMD EPYC).", "r²SCAN+rVV10 single point of a slab in our DFT code, 5 runs (24 to 56 atoms): 15 to 160 s each on 16 vCPUs (AMD EPYC, Intel Xeon)."]}